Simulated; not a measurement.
{"material": "I4/mcm CuAl₂(211) on Fm-3m CaF₂(111)", "family": "metals on semiconductors and insulators", "design": {"substrate": "CaF2", "film": "CuAl2", "fit": 1}, "method": "One abrupt interface between two stoichiometric slabs in vacuum, at 0 K, with the film strained to the substrate. Indices are on the axes of each space group's standard setting. Each crystal was relaxed beforehand in r²SCAN+rVV10 in VASP. The learned potential PET-MAD ranked its faces and endings, and with D3 chose the arrangement, and but for magnetic metals and some other magnets set the film's thinning and inner displacements and each slab's far face, which DFT holds as they are. r²SCAN+rVV10 in our DFT code (PAW, 480 eV, dipole correction) relaxed up to 6 Å on each side of the interface, and the same atoms of each slab alone, for up to three pairs of endings. The values are those of the pair with the highest work of separation less the cost of its two cuts, which is the potential's less what the bare slabs gain in DFT. Band edges are those of the unstrained bulk crystals in HSE06, plus any spin–orbit shift from r²SCAN in VASP, lined up by the atoms' potentials in each slab's middle, and followed to the interface along any field there.", "check_against_measurements": {"summary": "The barriers were compared with published measurements on 249 pairs, whatever face was measured and with a pair's two barriers related by its measured gap, and were 0.45 eV off for electrons and 0.53 for holes (root mean square), with the largest misses on wide gaps. Their differences between two substrates under one metal beat predicting none, though for electrons only narrowly without the gaps of over 5 eV, but those between two metals on one substrate didn't: they were 0.44 eV off against 0.38, though 70% of those measured at 0.2 eV or more had the right sign. The works were compared with those of 62 pairs, mostly from liquid drops on ceramics or glass and then raised by 28% (the median by which the solid metals' calculated surface energies exceed their liquids' measured surface tensions), and were 0.76 J/m² too high on average, most of all on nitrides, SiC and diamond, and their differences were worse than predicting none (1.04 against 0.54 J/m²). The dipole is unchecked. Where two metals' barriers were calculated to differ by 0.65 eV or more, the measured difference was typically a third of that, so a ranking of metals is the calculation's, and may not hold in real contacts. The 25 electron barriers that were calculated at 0.6 eV or less, with 1.5 eV or more for holes, were 0.5 eV too low on average. About a fifth of the library was added after this comparison: most of its magnets, ordered alloys and semimetals, every crystal of over 24 atoms, and those with Pr, Nd or a noble gas. Eleven electron barriers with those metals, seven of them Cr's, were then 0.77 eV off, or 0.43 without Cr on BN, which was 2.2 eV too low. Three more were stopped unfinished.", "properties": {"electron barrier": {"bar": "missed, with an error in a change of substrate of 0.63 eV, against a bar of 0.40 and 1.31 for predicting no change", "least_change_taken_as_resolved": "0.65 eV"}, "hole barrier": {"bar": "missed, with an error in a change of substrate of 0.80 eV, against a bar of 0.40 and 1.71 for predicting no change", "least_change_taken_as_resolved": "0.8 eV"}}, "failed": {"a barrier's change between two metals on one substrate": "an error of 0.44 eV, against a bar of 0.40 and 0.38 for predicting no change", "work of separation": "an error in a change of 1.04 J/m², against a bar of 0.45 and 0.54 for predicting no change"}}, "known_limit": "Against measurements of liquid metals on crystals with a gap, this method's works of separation did worse than predicting no change. They are those of ideal, clean faces, and can be many times the measured ones, above all on diamond, SiC and nitrides. Our DFT code often warns that a k-mesh, which is shifted off Γ, lacks the crystal's symmetry. For 107 bulk crystals with that warning, the HSE06 gaps were within 0.1 eV of VASP's. Its effect on the slabs is untested.", "warnings": ["Nothing tests how far the two crystals would react in time, or whether this interface could be grown. Other faces, endings or oxygen contents can give very different values."], "substrate": {"formula": "CaF2", "space_group": "Fm-3m", "lattice_lengths_A": [5.427, 5.427, 5.427], "face": "(111)", "cells_in_the_ending": 1, "outer_planes_before_relaxing": "F, Ca at 0.8 Å, F at 1.6 Å", "on_the_relaxed_bare_face": "each element's outermost atom lies at a depth of 0.0 Å for F and 0.8 Å for Ca", "hse06_gap_eV": 9.49, "r2scan_rvv10_gap_without_spin_orbit_coupling_eV": 7.94, "spin_orbit_coupling_included": false, "bare_ionisation_energy_eV": 9.65, "bare_electron_affinity_eV": 0.16}, "film": {"formula": "CuAl2", "space_group": "I4/mcm", "lattice_lengths_A": [5.99, 5.99, 4.791], "face": "(211)", "cells_in_the_ending": 1, "outer_planes_before_relaxing": "CuAl, Al₂ at 0.6 Å, CuAl at 1.1 Å, CuAl at 2.4 Å", "on_the_relaxed_bare_face": "each element's outermost atom lies at a depth of 0.0 Å for Cu and 0.4 Å for Al", "note": "The lattice lengths are the unstrained crystal's, and the bare levels the strained film's.", "bare_work_function_eV": 4.25}, "fit": "2 cells of CuAl₂(211) on 6 of CaF₂(111), with [01-1] along [10-1], in 76.5 Å² and 168 atoms; the film is strained by +4.4% and −0.3% in the plane and −1.7% along its normal", "values": {"electron_barrier_eV": 2.61, "hole_barrier_eV": 6.88, "work_of_separation_J_per_m2": 0.49, "shortest_distance_across_A": 1.86, "interface_dipole_eV": 1.48}, "standard_errors": {}, "definitions": {"electron_barrier_eV": "The substrate's conduction edge less the Fermi level.", "hole_barrier_eV": "The Fermi level less the substrate's valence edge.", "work_of_separation_J_per_m2": "The energy to part the interface into two relaxed slabs, with the film still strained.", "shortest_distance_across_A": "The shortest distance between an atom of the substrate and one of the film.", "interface_dipole_eV": "How far joining raises the film's levels against the substrate's, from where a common vacuum level puts them."}, "search": ["the learned potential PET-MAD, with D3's dispersion, relaxed 32 placings, and has a work of separation of 0.86 J/m² for this one", "CaF₂ ends, before relaxing and in one cell of its face, in F, Ca at 0.8 Å, F at 1.6 Å", "CuAl₂ ends, before relaxing and in one cell of its face, in CuAl, Al₂ at 0.6 Å, CuAl at 1.1 Å, CuAl at 2.4 Å"], "other_endings": [], "bonding": "shortest distance across 1.86 Å (Al–F, the film's atom first); contacts within 1.17 times their covalent radii and 0.7 Å of both atoms' shortest: Al–F 3.9 per nm² at 1.86–1.87 Å, Cu–Ca 3.9 per nm² at 3.18–3.50 Å, Al–Ca 1.3 per nm² at 3.43 Å", "structure": {"cell_A": [[-7.675, 0.0, 0.0], [1.919, -9.97, 0.0], [0.0, 0.0, 43.2]], "symbols": "F Ca F F Ca F F Ca F F Ca F F Ca F F Ca F F Ca F F Ca F F Ca F F Ca F F Ca F F Ca F F Ca F F Ca F F Ca F F Ca F F Ca F F Ca F F Ca F F Ca F F Ca F F Ca F F Ca F F Ca F F Ca F F Ca F F Ca F F Ca F F Ca F F Ca F F Ca F F Ca F F Ca F F Ca F F Ca F F Ca F Cu Al Al Al Al Cu Cu Al Al Al Al Cu Cu Al Al Al Al Cu Cu Al Al Al Al Cu Cu Al Al Al Al Cu Cu Al Al Al Al Cu Cu Al Al Al Al Cu Cu Al Al Al Al Cu Cu Al Al Al Al Cu Cu Al Al Al Al Cu", "substrate_atoms": 108, "positions_from_the_learned_potential_A": [[-3.83, -6.64, 6.9], [-1.92, -5.54, 7.71], [-3.83, -4.43, 8.5], [-1.92, -5.54, 10.05], [-3.84, -4.43, 10.83], [-3.84, -6.65, 11.62], [-3.84, -4.43, 13.19], [-3.84, -6.65, 13.97], [-1.92, -5.54, 14.76], [-3.84, -6.65, 16.32], [-1.92, -5.54, 17.11], [-3.84, -4.43, 17.89], [-1.9, -5.53, 19.51], [-3.84, -4.4, 20.19], [-3.84, -6.61, 20.99], [-3.92, -4.34, 22.62], [-3.77, -6.53, 23.21], [-1.91, -5.55, 23.94], [-5.75, -3.32, 6.9], [-3.84, -2.22, 7.71], [-5.75, -1.11, 8.5], [-3.84, -2.22, 10.05], [-5.76, -1.11, 10.83], [-5.76, -3.32, 11.62], [-5.76, -1.11, 13.19], [-5.76, -3.32, 13.97], [-3.84, -2.22, 14.76], [-5.76, -3.32, 16.32], [-3.84, -2.22, 17.11], [-5.76, -1.11, 17.89], [-3.84, -2.21, 19.51], [-5.76, -1.09, 20.2], [-5.78, -3.22, 21.1], [-5.7, -0.95, 22.84], [-5.83, -3.28, 23.37], [-4.01, -2.45, 24.6], [0.0, -6.64, 6.9], [-5.75, -5.54, 7.71], [0.0, -4.43, 8.5], [-5.76, -5.54, 10.05], [-0.0, -4.43, 10.83], [0.0, -6.65, 11.62], [0.0, -4.43, 13.19], [0.0, -6.65, 13.97], [-5.76, -5.54, 14.76], [0.0, -6.65, 16.32], [-5.76, -5.54, 17.11], [0.0, -4.43, 17.89], [-5.76, -5.52, 19.52], [0.01, -4.43, 20.21], [0.02, -6.7, 21.07], [0.15, -4.56, 22.64], [-0.01, -6.71, 23.37], [-5.46, -5.64, 24.56], [-1.91, -3.32, 6.9], [0.0, -2.22, 7.71], [-1.91, -1.11, 8.5], [0.0, -2.22, 10.05], [-1.92, -1.11, 10.83], [-1.92, -3.32, 11.62], [-1.92, -1.11, 13.19], [-1.92, -3.32, 13.97], [0.0, -2.22, 14.76], [-1.92, -3.32, 16.32], [0.0, -2.22, 17.11], [-1.92, -1.11, 17.89], [-0.01, -2.21, 19.5], [-1.94, -1.12, 20.22], [-1.88, -3.36, 21.1], [-2.1, -1.16, 22.68], [-1.88, -3.38, 23.37], [-0.04, -2.23, 23.86], [-1.91, -9.97, 6.9], [0.0, -8.86, 7.71], [-1.91, -7.75, 8.5], [0.0, -8.86, 10.05], [-1.92, -7.75, 10.83], [-3.84, -0.0, 11.62], [-1.92, -7.75, 13.19], [-3.84, 0.0, 13.97], [0.0, -8.86, 14.76], [-3.84, 0.0, 16.32], [0.0, -8.86, 17.11], [-1.92, -7.75, 17.89], [0.01, -8.89, 19.5], [-1.9, -7.77, 20.18], [-3.86, -0.01, 21.07], [-1.93, -7.8, 22.57], [-1.89, -9.89, 23.43], [0.0, -8.88, 24.14], [-5.75, -9.97, 6.9], [-3.84, -8.86, 7.71], [-5.75, -7.75, 8.5], [-3.84, -8.86, 10.05], [-5.76, -7.75, 10.83], [0.0, -0.0, 11.62], [-5.76, -7.75, 13.19], [0.0, 0.0, 13.97], [-3.84, -8.86, 14.76], [0.0, 0.0, 16.32], [-3.84, -8.86, 17.11], [-5.76, -7.75, 17.89], [-3.86, -8.86, 19.51], [-5.76, -7.76, 20.2], [-0.03, -0.03, 21.12], [-5.66, -7.76, 22.71], [-0.1, -0.05, 23.38], [-3.53, -8.33, 24.62], [0.17, -5.62, 36.3], [-3.74, -7.52, 35.93], [-2.08, -4.93, 35.72], [1.11, -8.07, 35.84], [-5.25, -5.27, 35.56], [-1.29, -7.34, 35.33], [-3.67, -3.92, 34.09], [0.14, -5.83, 33.83], [-5.09, -8.08, 33.52], [-2.83, -6.36, 33.46], [-0.37, -8.57, 33.23], [-5.16, -5.48, 32.98], [1.07, -7.03, 31.79], [-3.72, -3.93, 31.57], [-1.27, -6.16, 31.29], [-6.68, -4.49, 31.22], [-4.26, -6.7, 30.89], [-0.39, -8.59, 30.73], [-2.84, -5.15, 29.53], [1.05, -7.03, 29.29], [-5.17, -4.3, 28.96], [-1.99, -7.56, 29.03], [-0.43, -4.81, 28.69], [-4.31, -6.66, 28.27], [-5.78, -8.26, 27.18], [-2.75, -5.17, 27.01], [-0.42, -7.32, 26.87], [-5.74, -5.64, 26.4], [-3.35, -8.04, 26.42], [-0.47, -4.92, 26.25], [-0.79, -0.64, 36.3], [-4.7, -2.54, 35.93], [-1.12, -9.91, 35.72], [0.15, -3.09, 35.84], [-6.21, -0.29, 35.56], [-2.25, -2.35, 35.33], [-2.71, -8.91, 34.09], [-0.81, -0.85, 33.83], [-6.05, -3.09, 33.52], [-3.79, -1.38, 33.46], [-1.33, -3.58, 33.23], [-6.12, -0.5, 32.98], [0.11, -2.04, 31.79], [-2.76, -8.92, 31.57], [-2.23, -1.18, 31.29], [-5.72, -9.48, 31.22], [-5.21, -1.73, 30.92], [-1.35, -3.62, 30.72], [-3.77, -0.17, 29.57], [0.1, -2.08, 29.26], [-4.19, -9.22, 29.02], [-2.92, -2.59, 29.01], [0.52, -9.78, 28.7], [-5.23, -1.72, 28.37], [-6.57, -3.29, 27.09], [-3.76, -0.07, 27.14], [-1.32, -2.55, 26.8], [-6.92, -0.69, 26.85], [-4.11, -2.84, 26.42], [-1.53, -0.02, 26.24]], "relaxed_positions_A": [[-3.83, -6.64, 6.9], [-1.92, -5.54, 7.71], [-3.83, -4.43, 8.5], [-1.92, -5.54, 10.05], [-3.84, -4.43, 10.83], [-3.84, -6.65, 11.62], [-3.84, -4.43, 13.19], [-3.84, -6.65, 13.97], [-1.92, -5.54, 14.76], [-3.84, -6.65, 16.32], [-1.92, -5.54, 17.11], [-3.84, -4.43, 17.89], [-1.9, -5.53, 19.46], [-3.84, -4.39, 20.22], [-3.82, -6.6, 20.95], [-3.97, -4.32, 22.59], [-3.76, -6.53, 23.21], [-1.86, -5.52, 23.64], [-5.75, -3.32, 6.9], [-3.84, -2.22, 7.71], [-5.75, -1.11, 8.5], [-3.84, -2.22, 10.05], [-5.76, -1.11, 10.83], [-5.76, -3.32, 11.62], [-5.76, -1.11, 13.19], [-5.76, -3.32, 13.97], [-3.84, -2.22, 14.76], [-5.76, -3.32, 16.32], [-3.84, -2.22, 17.11], [-5.76, -1.11, 17.89], [-3.82, -2.23, 19.45], [-5.76, -1.08, 20.25], [-5.76, -3.21, 21.03], [-5.63, -0.92, 22.78], [-5.84, -3.27, 23.4], [-4.03, -2.46, 24.6], [0.0, -6.64, 6.9], [-5.75, -5.54, 7.71], [0.0, -4.43, 8.5], [-5.76, -5.54, 10.05], [-0.0, -4.43, 10.83], [0.0, -6.65, 11.62], [0.0, -4.43, 13.19], [0.0, -6.65, 13.97], [-5.76, -5.54, 14.76], [0.0, -6.65, 16.32], [-5.76, -5.54, 17.11], [0.0, -4.43, 17.89], [-5.76, -5.52, 19.47], [0.02, -4.43, 20.25], [-0.0, -6.72, 21.02], [0.31, -4.62, 22.56], [0.02, -6.7, 23.35], [-5.49, -5.71, 24.54], [-1.91, -3.32, 6.9], [0.0, -2.22, 7.71], [-1.91, -1.11, 8.5], [0.0, -2.22, 10.05], [-1.92, -1.11, 10.83], [-1.92, -3.32, 11.62], [-1.92, -1.11, 13.19], [-1.92, -3.32, 13.97], [0.0, -2.22, 14.76], [-1.92, -3.32, 16.32], [0.0, -2.22, 17.11], [-1.92, -1.11, 17.89], [-0.02, -2.2, 19.46], [-1.95, -1.12, 20.27], [-1.88, -3.37, 21.08], [-2.23, -1.19, 22.63], [-1.95, -3.34, 23.4], [-0.06, -2.2, 23.52], [-1.91, -9.97, 6.9], [0.0, -8.86, 7.71], [-1.91, -7.75, 8.5], [0.0, -8.86, 10.05], [-1.92, -7.75, 10.83], [-3.84, -0.0, 11.62], [-1.92, -7.75, 13.19], [-3.84, 0.0, 13.97], [0.0, -8.86, 14.76], [-3.84, 0.0, 16.32], [0.0, -8.86, 17.11], [-1.92, -7.75, 17.89], [0.03, -8.88, 19.45], [-1.91, -7.78, 20.21], [-3.86, 0.0, 20.93], [-1.99, -7.87, 22.54], [-1.88, -9.89, 23.58], [0.05, -8.86, 23.96], [-5.75, -9.97, 6.9], [-3.84, -8.86, 7.71], [-5.75, -7.75, 8.5], [-3.84, -8.86, 10.05], [-5.76, -7.75, 10.83], [0.0, -0.0, 11.62], [-5.76, -7.75, 13.19], [0.0, 0.0, 13.97], [-3.84, -8.86, 14.76], [0.0, 0.0, 16.32], [-3.84, -8.86, 17.11], [-5.76, -7.75, 17.89], [-3.88, -8.85, 19.46], [-5.76, -7.76, 20.23], [-0.03, -0.03, 21.1], [-5.63, -7.73, 22.6], [-0.02, 0.0, 23.39], [-3.62, -8.35, 24.58], [0.16, -5.66, 36.27], [-3.76, -7.56, 35.9], [-2.09, -4.96, 35.69], [1.1, -8.11, 35.81], [-5.27, -5.31, 35.53], [-1.3, -7.37, 35.3], [-3.69, -3.96, 34.06], [0.13, -5.87, 33.8], [-5.1, -8.11, 33.49], [-2.84, -6.4, 33.43], [-0.38, -8.6, 33.2], [-5.18, -5.52, 32.95], [1.05, -7.06, 31.76], [-3.73, -3.97, 31.54], [-1.29, -6.2, 31.26], [-6.69, -4.53, 31.19], [-4.28, -6.73, 30.85], [-0.42, -8.63, 30.7], [-2.84, -5.18, 29.45], [1.03, -7.07, 29.25], [-5.17, -4.3, 28.92], [-1.99, -7.59, 28.96], [-0.44, -4.82, 28.61], [-4.33, -6.68, 28.22], [-5.8, -8.26, 27.16], [-2.74, -5.22, 26.92], [-0.43, -7.31, 26.8], [-5.77, -5.64, 26.38], [-3.37, -8.09, 26.4], [-0.47, -4.89, 26.16], [-0.8, -0.68, 36.27], [-4.72, -2.57, 35.9], [-1.13, -9.95, 35.69], [0.14, -3.12, 35.81], [-6.22, -0.32, 35.53], [-2.26, -2.39, 35.3], [-2.73, -8.94, 34.06], [-0.83, -0.88, 33.8], [-6.06, -3.13, 33.49], [-3.8, -1.42, 33.43], [-1.34, -3.62, 33.2], [-6.14, -0.53, 32.95], [0.09, -2.08, 31.76], [-2.77, -8.95, 31.54], [-2.25, -1.21, 31.26], [-5.74, -9.51, 31.19], [-5.23, -1.77, 30.88], [-1.38, -3.66, 30.68], [-3.78, -0.19, 29.52], [0.1, -2.15, 29.21], [-4.22, -9.24, 28.99], [-2.88, -2.61, 28.91], [0.53, -9.8, 28.67], [-5.22, -1.74, 28.31], [-6.57, -3.3, 27.03], [-3.72, -0.12, 27.08], [-1.3, -2.54, 26.68], [-6.87, -0.69, 26.79], [-4.1, -2.93, 26.42], [-1.48, -0.04, 26.21]], "largest_force_eV_per_A": 0.07}, "run_times": ["structure search with the learned potential PET-MAD and D3 (168 atoms): 264 s on 16 vCPUs (AMD EPYC).", "r²SCAN+rVV10 potentials and edges of a bulk crystal in our DFT code (3 atoms): 9 s on 16 vCPUs (Intel Xeon).", "HSE06 band edges of a bulk crystal in our DFT code (3 atoms): 5 s on 16 vCPUs (Intel Xeon).", "r²SCAN+rVV10 relaxation of a slab in our DFT code, 3 runs (60 to 168 atoms): 51 to 522 s each on 16 vCPUs (AMD EPYC).", "r²SCAN+rVV10 single point of a slab in our DFT code, 3 runs (60 to 168 atoms): 28 to 345 s each on 16 vCPUs (AMD EPYC)."]}